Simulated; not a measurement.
{"formula": "Sr2CaPt7Si2", "space_group": "R-3m", "property": "orbital make-up of the electronic states", "method": {"name": "r²SCAN, with Löwdin's projections of the states", "program": "our DFT code", "known_error": "In our tests on 61 crystals, our DFT code and VASP agreed within 0.05 eV on a centre and 1 point on a share nine times in ten, but another choice of orbitals often changes a share by 10 to 60% of itself, and typically moves a centre by 0.1 eV, or by 0.3 for an early metal's d and 0.7 for a metal's p."}, "notes": ["Our DFT code projects the states on free atoms' orbitals, made orthogonal by Löwdin's method, and our own script averages over energy, so counts and shares are approximate.", "A shell's centre is the mean energy of the middle 80% of its filled states, over all its element's atoms, and its marks are the means around their 10% and 90% points. Its count includes its share of the bonds, so a formally empty shell has one too.", "Energies are from the Fermi level, and states are counted down to −12 eV, or −17 for Si 3p. A shell may have gaps between its marks, so its centre is a mean and needn't be a level. Weight in a distant band can pull a mark far out, and the centre too.", "Densities of states are of both spins, and are converged to about 5%, except beside narrow peaks and in dips. Those at the Fermi level are averaged over about 0.1 eV, so beside a steep edge they take in its tail.", "The rest of the states lies in shells that aren't named, such as most elements' outer s, or in no orbital, as between the atoms. Most metals' empty p shells aren't projected on, so their neighbours' counts and shares take in part of that weight.", "The empty d shells of Sr and Ca are projected on for the shares, and not for the counts.", "The d shells of Sr and Ca are wide enough to take in part of the neighbours' states, so their weight at the Fermi level can be too high.", "These states are calculated without spin–orbit coupling, which would split Pt 5d."], "values": {"filled_shells": {"Pt 5d": {"electrons_per_atom": 9.1, "centre_eV": -3.74, "lower_mark_eV": -6.0, "upper_mark_eV": -1.8}, "Si 3p": {"electrons_per_atom": 2.9, "centre_eV": -5.24, "lower_mark_eV": -7.8, "upper_mark_eV": -0.9}}, "states_at_the_fermi_level_per_eV_per_atom": 0.33, "mean_states_per_eV_per_atom_in_ranges_from_the_fermi_level": {"−1.5 to 0 eV": 0.43, "−0.3 to 0 eV": 0.29, "0 to 0.3 eV": 0.36, "0 to 1.5 eV": 0.38}, "shares_at_the_fermi_level_percent": {"Pt 5d": 37, "Si 3p": 15, "Sr 4d": 14, "Ca 3d": 5, "the rest": 29}, "states_at_the_fermi_level_per_eV_per_atom_of_its_element": {"Sr 4d": 0.28, "Ca 3d": 0.18, "Pt 5d": 0.21, "Si 3p": 0.3}}, "structure": {"cell": {"a": 5.609, "c": 24.697}, "sites": [["Sr", "6c", 0, 0, 0.1416], ["Ca", "3a", 0, 0, 0], ["Pt", "3b", 0, 0, 0.5], ["Pt", "18h", 0.165, 0.835, 0.4052], ["Si", "6c", 0, 0, 0.3317]], "relaxed_in": "r²SCAN", "starting_structure": "a guess, made by putting other elements into another crystal's structure, and relaxing or resizing it with learned potentials"}, "ground_state": {"method": "r²SCAN", "program": "our DFT code", "energy_above_hull_meV_per_atom": 10, "magnetic_order": "none"}, "notes_on_the_results": {"notes": ["Within 1.5 eV of the Fermi level the density of states, per eV and atom and averaged over about 0.1 eV, is highest (0.60) at −1.00 eV. Within 1.5 eV of the Fermi level it is lowest (0.27) at −0.60 eV."]}, "run_times": {"this_property": ["Our DFT code, r²SCAN single point with density of states, 2 runs (12 atoms, 8×8×8 k-mesh, 14×14×14 k-mesh for the density of states): 32 to 39 s each on 16 vCPUs (AMD EPYC).", "Of these, the runs added for the analysis of the shells (methods run: r²SCAN) used 10 vCPU-minutes.", "Of these, the runs added for the analysis of the Fermi level (methods run: r²SCAN) used 8.5 vCPU-minutes.", "A calculation may also rest on runs that weren't added for it."]}}